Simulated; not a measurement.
{"series": "On MgCl₂(10-14), one Mg atom takes one PF₃ after another", "what_changes": "their number", "about": "These values are gathered from the members' own records, and the series may have further members that aren't given here. A pair of members is compared in the methods that have both. The methods disagree on it if two put it in opposite orders, each by more than any stated margin, and it's otherwise too close to tell if one is within that margin. Signs are counted likewise. A percentage is null where the mean size is within the margin. Agreement between methods doesn't show that they're right.", "quantities": [{"quantity": "the energy to take up the last ligand, in eV", "methods_and_checks": ["A model of a step in thermal atomic layer etching. Materials and reagents are varied systematically, so this pair needn't be a known or workable etch. Each value is the energy of its equation's right side less the left, so a large positive one is a very unfavourable step. What isn't in square brackets is a gas. Each gas is the one written molecule, though some would condense or form dimers, as those of Al and Ga do strongly. Plane-wave PAW DFT, with no zero-point terms. Learned potentials proposed the structures, r²SCAN+rVV10 converged them, and any other method is a single point on those. RPBE has no dispersion term, so can put a state that dispersion binds, as it does a large adsorbed molecule, far too high. This sort of step hasn't been checked against measurements on surfaces. With two or more ligands on the atom, one search alone can miss a far lower form. "], "members": [{"member": "1", "note": "[surface] + PF₃ → [Mg with 1 PF₃].", "r²SCAN+rVV10": -0.43, "HSE06-D3(BJ)": -0.44, "rev-vdW-DF2": -0.29, "RPBE": 0.08, "ωB97M-V": -0.37}, {"member": "2", "note": "[Mg with 1 PF₃] + PF₃ → [Mg with 2 PF₃]. In r²SCAN+rVV10 the last PF₃'s uptake costs energy. Only forms that hold it on this Mg atom were counted, so that state may be a forced one, whose energy includes the cost of opening the site, or a lower form was missed. The bonds that tie the atom to the surface fall from 5 to 4. By a learned potential, the surface with 2 PF₃ on its Mg atom is metastable by about 0.9 eV.", "r²SCAN+rVV10": 0.44, "HSE06-D3(BJ)": 0.57, "rev-vdW-DF2": 0.57, "RPBE": 0.69, "ωB97M-V": 0.64}], "agreement": {"margin": 0.03, "all methods but RPBE": {"on_each_member's_sign": {"agree": 2, "disagree": 0}, "on_each_pair's_order": {"agree": 1, "disagree": 0}}, "all methods": {"on_each_member's_sign": {"agree": 1, "disagree": 1}, "on_each_pair's_order": {"agree": 1, "disagree": 0}}, "HSE06-D3(BJ) against r²SCAN+rVV10": {"on_each_member's_sign": {"agree": 2, "disagree": 0}, "on_each_pair's_order": {"agree": 1, "disagree": 0}, "mean_difference": 0.06, "mean_absolute_difference_as_percent_of_the_mean_size": 16.1, "mean_absolute_difference_in_changes_between_members_as_percent_of_their_mean_size": 16.1}, "rev-vdW-DF2 against r²SCAN+rVV10": {"on_each_member's_sign": {"agree": 2, "disagree": 0}, "on_each_pair's_order": {"agree": 1, "disagree": 0}, "mean_difference": 0.135, "mean_absolute_difference_as_percent_of_the_mean_size": 31.0, "mean_absolute_difference_in_changes_between_members_as_percent_of_their_mean_size": 1.1}, "ωB97M-V against r²SCAN+rVV10": {"on_each_member's_sign": {"agree": 2, "disagree": 0}, "on_each_pair's_order": {"agree": 1, "disagree": 0}, "mean_difference": 0.13, "mean_absolute_difference_as_percent_of_the_mean_size": 29.9, "mean_absolute_difference_in_changes_between_members_as_percent_of_their_mean_size": 16.1}, "RPBE against r²SCAN+rVV10": {"on_each_member's_sign": {"agree": 1, "disagree": 1}, "on_each_pair's_order": {"agree": 1, "disagree": 0}, "mean_difference": 0.38, "mean_absolute_difference_as_percent_of_the_mean_size": 87.4, "mean_absolute_difference_in_changes_between_members_as_percent_of_their_mean_size": 29.9}}}, {"quantity": "the energy for the atom to leave with its ligands, in eV", "methods_and_checks": ["A model of a step in thermal atomic layer etching. Materials and reagents are varied systematically, so this pair needn't be a known or workable etch. Each value is the energy of its equation's right side less the left, so a large positive one is a very unfavourable step. What isn't in square brackets is a gas. Each gas is the one written molecule, though some would condense or form dimers, as those of Al and Ga do strongly. Plane-wave PAW DFT, with no zero-point terms. Learned potentials proposed the structures, r²SCAN+rVV10 converged them, and any other method is a single point on those. RPBE has no dispersion term, so can put a state that dispersion binds, as it does a large adsorbed molecule, far too high. This sort of step hasn't been checked against measurements on surfaces. With two or more ligands on the atom, one search alone can miss a far lower form. "], "members": [{"member": "1", "note": "[Mg with 1 PF₃] → [vacancy] + MgCl₂(PF₃).", "r²SCAN+rVV10": 3.44, "HSE06-D3(BJ)": 3.58, "rev-vdW-DF2": 3.13, "RPBE": 1.81, "ωB97M-V": 3.52}, {"member": "2", "note": "[Mg with 2 PF₃] → [vacancy] + MgCl₂(PF₃)₂. In r²SCAN+rVV10 the last PF₃'s uptake costs energy. Only forms that hold it on this Mg atom were counted, so that state may be a forced one, whose energy includes the cost of opening the site, or a lower form was missed. The bonds that tie the atom to the surface fall from 5 to 4. By a learned potential, the surface with 2 PF₃ on its Mg atom is metastable by about 0.9 eV.", "r²SCAN+rVV10": 2.61, "HSE06-D3(BJ)": 2.66, "rev-vdW-DF2": 2.33, "RPBE": 1.08, "ωB97M-V": 2.61}], "agreement": {"margin": 0.03, "all methods but RPBE": {"on_each_member's_sign": {"agree": 2, "disagree": 0}, "on_each_pair's_order": {"agree": 1, "disagree": 0}}, "all methods": {"on_each_member's_sign": {"agree": 2, "disagree": 0}, "on_each_pair's_order": {"agree": 1, "disagree": 0}}, "HSE06-D3(BJ) against r²SCAN+rVV10": {"on_each_member's_sign": {"agree": 2, "disagree": 0}, "on_each_pair's_order": {"agree": 1, "disagree": 0}, "mean_difference": 0.095, "mean_absolute_difference_as_percent_of_the_mean_size": 3.1, "mean_absolute_difference_in_changes_between_members_as_percent_of_their_mean_size": 10.8}, "rev-vdW-DF2 against r²SCAN+rVV10": {"on_each_member's_sign": {"agree": 2, "disagree": 0}, "on_each_pair's_order": {"agree": 1, "disagree": 0}, "mean_difference": -0.295, "mean_absolute_difference_as_percent_of_the_mean_size": 9.8, "mean_absolute_difference_in_changes_between_members_as_percent_of_their_mean_size": 3.6}, "ωB97M-V against r²SCAN+rVV10": {"on_each_member's_sign": {"agree": 2, "disagree": 0}, "on_each_pair's_order": {"agree": 1, "disagree": 0}, "mean_difference": 0.04, "mean_absolute_difference_as_percent_of_the_mean_size": 1.3, "mean_absolute_difference_in_changes_between_members_as_percent_of_their_mean_size": 9.6}, "RPBE against r²SCAN+rVV10": {"on_each_member's_sign": {"agree": 2, "disagree": 0}, "on_each_pair's_order": {"agree": 1, "disagree": 0}, "mean_difference": -1.58, "mean_absolute_difference_as_percent_of_the_mean_size": 52.2, "mean_absolute_difference_in_changes_between_members_as_percent_of_their_mean_size": 12.0}}}, {"quantity": "the energy of the whole removal from this site, in eV", "methods_and_checks": ["A model of a step in thermal atomic layer etching. Materials and reagents are varied systematically, so this pair needn't be a known or workable etch. Each value is the energy of its equation's right side less the left, so a large positive one is a very unfavourable step. What isn't in square brackets is a gas. Each gas is the one written molecule, though some would condense or form dimers, as those of Al and Ga do strongly. Plane-wave PAW DFT, with no zero-point terms. Learned potentials proposed the structures, r²SCAN+rVV10 converged them, and any other method is a single point on those. RPBE has no dispersion term, so can put a state that dispersion binds, as it does a large adsorbed molecule, far too high. This sort of step hasn't been checked against measurements on surfaces. With two or more ligands on the atom, one search alone can miss a far lower form. "], "members": [{"member": "1", "note": "[surface] + PF₃ → [vacancy] + MgCl₂(PF₃).", "r²SCAN+rVV10": 3.01, "HSE06-D3(BJ)": 3.14, "rev-vdW-DF2": 2.84, "RPBE": 1.9, "ωB97M-V": 3.15}, {"member": "2", "note": "[surface] + 2 PF₃ → [vacancy] + MgCl₂(PF₃)₂.", "r²SCAN+rVV10": 2.62, "HSE06-D3(BJ)": 2.78, "rev-vdW-DF2": 2.61, "RPBE": 1.86, "ωB97M-V": 2.88}], "agreement": {"margin": 0.03, "all methods but RPBE": {"on_each_member's_sign": {"agree": 2, "disagree": 0}, "on_each_pair's_order": {"agree": 1, "disagree": 0}}, "all methods": {"on_each_member's_sign": {"agree": 2, "disagree": 0}, "on_each_pair's_order": {"agree": 1, "disagree": 0}}, "HSE06-D3(BJ) against r²SCAN+rVV10": {"on_each_member's_sign": {"agree": 2, "disagree": 0}, "on_each_pair's_order": {"agree": 1, "disagree": 0}, "mean_difference": 0.145, "mean_absolute_difference_as_percent_of_the_mean_size": 5.2, "mean_absolute_difference_in_changes_between_members_as_percent_of_their_mean_size": 7.7}, "rev-vdW-DF2 against r²SCAN+rVV10": {"on_each_member's_sign": {"agree": 2, "disagree": 0}, "on_each_pair's_order": {"agree": 1, "disagree": 0}, "mean_difference": -0.09, "mean_absolute_difference_as_percent_of_the_mean_size": 3.2, "mean_absolute_difference_in_changes_between_members_as_percent_of_their_mean_size": 41.0}, "ωB97M-V against r²SCAN+rVV10": {"on_each_member's_sign": {"agree": 2, "disagree": 0}, "on_each_pair's_order": {"agree": 1, "disagree": 0}, "mean_difference": 0.2, "mean_absolute_difference_as_percent_of_the_mean_size": 7.1, "mean_absolute_difference_in_changes_between_members_as_percent_of_their_mean_size": 30.8}, "RPBE against r²SCAN+rVV10": {"on_each_member's_sign": {"agree": 2, "disagree": 0}, "on_each_pair's_order": {"agree": 1, "disagree": 0}, "mean_difference": -0.935, "mean_absolute_difference_as_percent_of_the_mean_size": 33.2, "mean_absolute_difference_in_changes_between_members_as_percent_of_their_mean_size": 89.7}}}, {"quantity": "the energy of the whole removal from the bulk crystal, in eV", "methods_and_checks": ["A model of a step in thermal atomic layer etching. Materials and reagents are varied systematically, so this pair needn't be a known or workable etch. Each value is the energy of its equation's right side less the left, so a large positive one is a very unfavourable step. What isn't in square brackets is a gas. Each gas is the one written molecule, though some would condense or form dimers, as those of Al and Ga do strongly. Plane-wave PAW DFT, with no zero-point terms. Learned potentials proposed the structures, r²SCAN+rVV10 converged them, and any other method is a single point on those. RPBE has no dispersion term, so can put a state that dispersion binds, as it does a large adsorbed molecule, far too high. This sort of step hasn't been checked against measurements on surfaces. With two or more ligands on the atom, one search alone can miss a far lower form. "], "members": [{"member": "1", "note": "[Mg's share of the crystal] + PF₃ → MgCl₂(PF₃).", "r²SCAN+rVV10": 2.33, "HSE06-D3(BJ)": 2.44, "rev-vdW-DF2": 2.19, "RPBE": 1.44, "ωB97M-V": 2.46}, {"member": "2", "note": "[Mg's share of the crystal] + 2 PF₃ → MgCl₂(PF₃)₂.", "r²SCAN+rVV10": 1.94, "HSE06-D3(BJ)": 2.08, "rev-vdW-DF2": 1.95, "RPBE": 1.4, "ωB97M-V": 2.19}], "agreement": {"margin": 0.03, "all methods but RPBE": {"on_each_member's_sign": {"agree": 2, "disagree": 0}, "on_each_pair's_order": {"agree": 1, "disagree": 0}}, "all methods": {"on_each_member's_sign": {"agree": 2, "disagree": 0}, "on_each_pair's_order": {"agree": 1, "disagree": 0}}, "HSE06-D3(BJ) against r²SCAN+rVV10": {"on_each_member's_sign": {"agree": 2, "disagree": 0}, "on_each_pair's_order": {"agree": 1, "disagree": 0}, "mean_difference": 0.125, "mean_absolute_difference_as_percent_of_the_mean_size": 5.9, "mean_absolute_difference_in_changes_between_members_as_percent_of_their_mean_size": 7.7}, "rev-vdW-DF2 against r²SCAN+rVV10": {"on_each_member's_sign": {"agree": 2, "disagree": 0}, "on_each_pair's_order": {"agree": 1, "disagree": 0}, "mean_difference": -0.065, "mean_absolute_difference_as_percent_of_the_mean_size": 3.5, "mean_absolute_difference_in_changes_between_members_as_percent_of_their_mean_size": 38.5}, "ωB97M-V against r²SCAN+rVV10": {"on_each_member's_sign": {"agree": 2, "disagree": 0}, "on_each_pair's_order": {"agree": 1, "disagree": 0}, "mean_difference": 0.19, "mean_absolute_difference_as_percent_of_the_mean_size": 8.9, "mean_absolute_difference_in_changes_between_members_as_percent_of_their_mean_size": 30.8}, "RPBE against r²SCAN+rVV10": {"on_each_member's_sign": {"agree": 2, "disagree": 0}, "on_each_pair's_order": {"agree": 1, "disagree": 0}, "mean_difference": -0.715, "mean_absolute_difference_as_percent_of_the_mean_size": 33.5, "mean_absolute_difference_in_changes_between_members_as_percent_of_their_mean_size": 89.7}}}]}